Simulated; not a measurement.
{"material": "P-3m1 CaMg₂Sb₂(0001) on Cmcm La₃TaO₇(110)", "family": "junctions of semiconductors and insulators", "design": {"substrate": "La3TaO7", "film": "CaMg2Sb2", "fit": 1}, "method": "One abrupt interface between two stoichiometric slabs in vacuum, at 0 K, with the film strained to the substrate. Indices are on the axes of each space group's standard setting. Each crystal was relaxed beforehand in r²SCAN+rVV10 in VASP. The learned potential PET-MAD ranked its faces and endings, and with D3 chose the arrangement, and but for magnetic metals and some other magnets set the film's thinning and inner displacements and each slab's far face, which DFT holds as they are. r²SCAN+rVV10 in our DFT code (PAW, 480 eV, dipole correction) relaxed up to 6 Å on each side of the interface, and the same atoms of each slab alone, for up to three pairs of endings. The values are those of the pair with the highest work of separation less the cost of its two cuts, which is the potential's less what the bare slabs gain in DFT. Band edges are those of the unstrained bulk crystals in HSE06, plus any spin–orbit shift from r²SCAN in VASP, lined up by the atoms' potentials in each slab's middle, and followed to the interface along any field there.", "check_against_measurements": {"summary": "The valence offsets were compared with published measurements on 103 pairs, whatever face was measured, and the conduction offsets on 40, many of them derived from measured gaps. They were 0.91 and 0.93 eV off (root mean square). Half of the valence offsets were within 0.38 eV, but 19 missed by over 1 eV, and the worst by 3.9 eV. Sorted afterwards, those with a face that is said to be made neutral by a partly filled plane, or with a warning of a field, did no better than predicting no change, and those with a gap of over 6 eV were about 1.2 eV off. The work and the dipole are unchecked. About a fifth of the library was added after this comparison: most of its magnets, ordered alloys and semimetals, every crystal of over 24 atoms, and those with Pr, Nd or a noble gas.", "properties": {"valence offset": {"bar": "missed, with a mean error in a change of 0.92 eV, against a bar of 0.35 and 1.76 for predicting no change", "least_change_taken_as_resolved": "0.95 eV"}, "conduction offset": {"bar": "missed, with a mean error in a change of 0.70 eV, against a bar of 0.35 and 1.42 for predicting no change", "least_change_taken_as_resolved": "0.95 eV"}}}, "warnings": ["Nothing tests how far the two crystals would react in time, or whether this interface could be grown. Other faces, endings or oxygen contents can give very different values."], "caution": "Some of these results are doubtful; see the notes after them.", "substrate": {"formula": "La3TaO7", "space_group": "Cmcm", "lattice_lengths_A": [11.17, 7.529, 7.749], "face": "(110)", "cells_in_the_ending": 1, "outer_planes_before_relaxing": "La, LaO at 0.6 Å, O₃ at 1.1 Å, LaO₃ at 2.8 Å (the cut goes through a plane of La₂, and leaves it partly filled, with La)", "on_the_relaxed_bare_face": "each element's outermost atom lies at a depth of 0.0 Å for La, 0.3 Å for O and 2.8 Å for Ta", "hse06_gap_eV": 4.93, "r2scan_rvv10_gap_without_spin_orbit_coupling_eV": 3.94, "spin_orbit_coupling_included": true, "bare_ionisation_energy_eV": 4.7, "bare_electron_affinity_eV": -0.22}, "film": {"formula": "CaMg2Sb2", "space_group": "P-3m1", "lattice_lengths_A": [4.652, 4.652, 7.538], "face": "(0001)", "cells_in_the_ending": 1, "outer_planes_before_relaxing": "Mg, Sb at 0.9 Å, Ca at 2.8 Å", "on_the_relaxed_bare_face": "each element's outermost atom lies at a depth of 0.0 Å for Mg, 0.7 Å for Sb and 2.7 Å for Ca", "note": "The lattice lengths are the unstrained crystal's, and the bare levels the strained film's.", "hse06_gap_eV": 1.17, "r2scan_rvv10_gap_without_spin_orbit_coupling_eV": 1.15, "spin_orbit_coupling_included": true, "bare_ionisation_energy_eV": 3.36, "bare_electron_affinity_eV": 2.19}, "fit": "6 cells of CaMg₂Sb₂(0001) on 2 of La₃TaO₇(110), with [1-100] along [001], in 104.4 Å² and 222 atoms; the film is strained by −3.5% and −3.8% in the plane and +2.3% along its normal", "values": {"valence_offset_eV": 3.42, "conduction_offset_eV": -0.33, "work_of_separation_J_per_m2": 1.48, "shortest_distance_across_A": 1.98, "interface_dipole_eV": 2.08, "alignment": "straddling (type I), with the lower conduction edge in CaMg₂Sb₂ and the higher valence edge in CaMg₂Sb₂"}, "standard_errors": {}, "definitions": {"valence_offset_eV": "The film's valence edge less the substrate's.", "conduction_offset_eV": "The film's conduction edge less the substrate's.", "work_of_separation_J_per_m2": "The energy to part the interface into two relaxed slabs, with the film still strained.", "shortest_distance_across_A": "The shortest distance between an atom of the substrate and one of the film.", "interface_dipole_eV": "How far joining raises the film's levels against the substrate's, from where a common vacuum level puts them."}, "search": ["the learned potential PET-MAD, with D3's dispersion, relaxed 48 placings of 3 pairs of endings, and has a work of separation of 1.51 J/m² for this one", "La₃TaO₇ ends, before relaxing and in one cell of its face, in La, LaO at 0.6 Å, O₃ at 1.1 Å, LaO₃ at 2.8 Å (the cut goes through a plane of La₂, and leaves it partly filled, with La)", "CaMg₂Sb₂ ends, before relaxing and in one cell of its face, in Mg, Sb at 0.9 Å, Ca at 2.8 Å"], "other_endings": ["in the same DFT with La₃TaO₇ ending in O, La at 0.7 Å, La at 1.1 Å, O₃ at 1.8 Å (the cut goes through a plane of La₂, and leaves it partly filled, with La), which ranks 0.43 J/m² behind: valence offset +3.00 eV, conduction offset −0.75 eV, dipole +0.69 eV and work of separation 0.94 J/m², with a bare ionisation energy of 5.67 eV for La₃TaO₇ and Mg–O nearest across (its joined cell's furthest atom, of Mg, moved 3.60 Å; less sure, for a rearranged joined cell and the start of a reaction or of mixing)", "in the same DFT with La₃TaO₇ ending in O, La at 0.5 Å, La at 1.0 Å, O at 1.6 Å (the cut goes through a plane of O₃, and leaves it partly filled, with O), which ranks 0.75 J/m² behind: valence offset +1.77 eV, conduction offset −1.98 eV, dipole −0.19 eV and work of separation 0.76 J/m², with a bare ionisation energy of 5.32 eV for La₃TaO₇ and Mg–O nearest across (its joined cell's furthest atom, of Sb, moved 1.97 Å; less sure, for a field in a slab and a rearranged joined cell)"], "bonding": "shortest distance across 1.98 Å (Mg–O, the film's atom first); contacts within 1.17 times their covalent radii and 0.7 Å of both atoms' shortest: Mg–O 7.7 per nm² at 1.98–2.18 Å, Sb–La 6.7 per nm² at 3.13–3.57 Å, Mg–La 1.9 per nm² at 3.55–3.82 Å", "structure": {"cell_A": [[0.0, 7.749, 0.0], [-13.471, 0.0, 0.0], [0.0, 0.0, 53.76]], "symbols": "La La O O O O O O O La Ta Ta La O O O O O O O La La La La O O O O O O O La Ta Ta La O O O O O O O La La La La O O O O O O O La Ta Ta La O O O O O O O La La La La O O O O O O O La Ta Ta La O O O O O O O La La La La O O O O O O O La Ta Ta La O O O O O O O La La La La O O O O O O O La Ta Ta La O O O O O O O La La Mg Sb Ca Sb Mg Mg Sb Ca Sb Mg Mg Sb Ca Sb Mg Mg Sb Ca Sb Mg Mg Sb Ca Sb Mg Mg Sb Ca Sb Mg Mg Sb Ca Sb Mg Mg Sb Ca Sb Mg Mg Sb Ca Sb Mg Mg Sb Ca Sb Mg Mg Sb Ca Sb Mg Mg Sb Ca Sb Mg Mg Sb Ca Sb Mg Mg Sb Ca Sb Mg Mg Sb Ca Sb Mg Mg Sb Ca Sb Mg Mg Sb Ca Sb Mg Mg Sb Ca Sb Mg", "substrate_atoms": 132, "positions_from_the_learned_potential_A": [[-5.81, 7.46, 6.55], [-2.54, 2.22, 7.09], [-0.37, 5.9, 6.84], [-0.39, 1.55, 7.04], [-3.84, 4.07, 7.42], [-3.55, 0.12, 7.35], [-4.23, 1.98, 9.09], [-5.83, 4.2, 9.55], [-5.71, 7.4, 8.97], [-0.91, 5.72, 9.03], [-3.78, 0.05, 9.35], [-3.95, 3.96, 9.32], [-6.75, 1.91, 9.43], [-1.92, 3.41, 9.15], [-1.88, 0.31, 9.62], [-3.46, 5.85, 9.65], [-3.84, 3.67, 11.32], [-4.13, 0.25, 11.27], [-0.63, 5.85, 11.42], [-0.37, 1.94, 11.77], [-5.04, 5.81, 11.96], [-1.68, 0.0, 12.42], [-1.68, 3.87, 12.42], [-5.05, 1.94, 12.88], [-2.99, 5.81, 13.07], [-2.78, 1.94, 13.39], [-5.94, 4.14, 13.61], [-5.94, 7.48, 13.61], [-6.59, 1.94, 15.14], [-1.51, 4.14, 15.16], [-1.51, 7.48, 15.16], [-3.37, 5.81, 15.38], [-6.31, 0.0, 15.54], [-6.31, 3.87, 15.54], [-2.52, 1.94, 15.71], [-4.38, 3.61, 15.92], [-4.38, 0.27, 15.92], [-6.04, 5.81, 15.95], [-6.68, 3.61, 17.48], [-6.68, 0.27, 17.48], [-3.11, 5.81, 17.69], [-2.9, 1.94, 18.01], [-0.84, 5.81, 18.21], [-4.21, 0.0, 18.66], [-4.21, 3.87, 18.66], [-0.85, 1.94, 19.12], [-5.55, 5.79, 19.35], [-5.3, 1.96, 19.61], [-1.64, 4.19, 19.9], [-1.81, 7.49, 19.8], [-2.38, 1.98, 21.4], [-3.98, 4.13, 21.31], [-4.07, 7.53, 21.23], [-5.81, 5.89, 21.65], [-2.12, 0.01, 21.74], [-2.11, 3.89, 21.76], [-5.06, 1.9, 21.91], [-0.17, 3.63, 22.22], [-0.22, 0.36, 21.94], [-1.86, 5.86, 22.27], [-2.4, 3.65, 23.79], [-2.76, 0.34, 23.6], [-5.14, 5.37, 23.79], [-5.18, 2.03, 24.35], [-3.15, 5.9, 24.53], [-6.63, 3.82, 24.65], [-12.54, 7.46, 6.55], [-9.27, 2.22, 7.09], [-7.1, 5.9, 6.84], [-7.12, 1.55, 7.04], [-10.58, 4.07, 7.42], [-10.29, 0.12, 7.35], [-10.97, 1.98, 9.09], [-12.56, 4.2, 9.55], [-12.45, 7.4, 8.97], [-7.65, 5.72, 9.03], [-10.51, 0.05, 9.35], [-10.69, 3.96, 9.32], [-0.01, 1.91, 9.43], [-8.65, 3.41, 9.15], [-8.61, 0.31, 9.62], [-10.19, 5.85, 9.65], [-10.58, 3.67, 11.32], [-10.86, 0.25, 11.27], [-7.37, 5.85, 11.42], [-7.11, 1.94, 11.77], [-11.78, 5.81, 11.96], [-8.42, 0.0, 12.42], [-8.42, 3.87, 12.42], [-11.79, 1.94, 12.88], [-9.73, 5.81, 13.07], [-9.51, 1.94, 13.39], [-12.67, 4.14, 13.61], [-12.67, 7.48, 13.61], [-13.32, 1.94, 15.14], [-8.25, 4.14, 15.16], [-8.25, 7.48, 15.16], [-10.1, 5.81, 15.38], [-13.05, 0.0, 15.54], [-13.05, 3.87, 15.54], [-9.26, 1.94, 15.71], [-11.11, 3.61, 15.92], [-11.11, 0.27, 15.92], [-12.77, 5.81, 15.95], [-13.42, 3.61, 17.48], [-13.42, 0.27, 17.48], [-9.85, 5.81, 17.69], [-9.63, 1.94, 18.01], [-7.57, 5.81, 18.21], [-10.94, 0.0, 18.66], [-10.94, 3.87, 18.66], [-7.58, 1.94, 19.12], [-12.29, 5.78, 19.4], [-12.02, 2.03, 19.71], [-8.52, 4.16, 19.83], [-8.64, 7.51, 19.8], [-9.18, 1.99, 21.36], [-10.65, 4.33, 21.66], [-10.83, 7.45, 21.33], [-12.67, 5.9, 21.67], [-8.86, 7.74, 21.78], [-8.76, 3.84, 21.71], [-11.76, 1.92, 22.02], [-6.82, 3.62, 22.02], [-6.97, 0.4, 21.86], [-8.45, 5.86, 22.23], [-8.82, 3.59, 23.77], [-9.57, 0.39, 23.58], [-12.47, 5.9, 24.25], [-11.43, 3.08, 24.05], [-10.22, 5.52, 24.08], [-13.44, 3.71, 24.77], [-1.14, 5.71, 47.21], [-12.36, 7.0, 46.46], [-12.36, 4.41, 44.49], [-1.13, 5.7, 42.61], [-12.36, 6.99, 41.62], [-1.13, 5.7, 39.69], [-12.36, 6.99, 38.69], [-12.36, 4.41, 36.8], [-1.13, 5.7, 34.9], [-12.36, 6.99, 33.91], [-1.13, 5.7, 31.97], [-12.35, 6.96, 31.01], [-12.36, 4.26, 29.04], [-1.19, 5.52, 27.25], [-12.55, 6.92, 26.05], [-5.63, 5.71, 47.21], [-3.38, 7.0, 46.46], [-3.38, 4.41, 44.49], [-5.62, 5.7, 42.61], [-3.38, 6.99, 41.62], [-5.62, 5.7, 39.69], [-3.38, 6.99, 38.69], [-3.38, 4.41, 36.8], [-5.62, 5.7, 34.9], [-3.38, 6.99, 33.91], [-5.62, 5.7, 31.97], [-3.38, 7.01, 30.9], [-3.39, 4.27, 29.21], [-5.58, 5.8, 27.1], [-3.3, 7.1, 27.84], [-3.38, 1.83, 47.21], [-1.13, 3.12, 46.46], [-1.13, 0.54, 44.49], [-3.38, 1.83, 42.61], [-1.13, 3.11, 41.62], [-3.38, 1.83, 39.69], [-1.13, 3.12, 38.69], [-1.13, 0.53, 36.8], [-3.38, 1.83, 34.9], [-1.13, 3.11, 33.91], [-3.38, 1.83, 31.97], [-1.13, 3.11, 31.04], [-0.78, 0.65, 29.02], [-3.19, 1.95, 27.3], [-3.18, 2.01, 24.57], [-10.12, 5.71, 47.21], [-7.87, 7.0, 46.46], [-7.87, 4.41, 44.49], [-10.11, 5.7, 42.61], [-7.87, 6.99, 41.62], [-10.11, 5.7, 39.69], [-7.87, 6.99, 38.69], [-7.87, 4.41, 36.8], [-10.11, 5.7, 34.9], [-7.87, 6.99, 33.91], [-10.11, 5.7, 31.97], [-7.89, 6.99, 30.99], [-7.89, 4.41, 29.1], [-10.16, 5.51, 27.2], [-8.02, 7.05, 26.81], [-7.87, 1.83, 47.21], [-5.62, 3.12, 46.46], [-5.62, 0.54, 44.49], [-7.87, 1.83, 42.61], [-5.62, 3.11, 41.62], [-7.87, 1.83, 39.69], [-5.62, 3.12, 38.69], [-5.62, 0.53, 36.8], [-7.87, 1.83, 34.9], [-5.62, 3.11, 33.91], [-7.87, 1.83, 31.97], [-5.64, 3.14, 31.04], [-5.8, 0.69, 29.22], [-7.93, 1.99, 27.07], [-5.51, 0.98, 26.01], [-12.36, 1.83, 47.21], [-10.12, 3.12, 46.46], [-10.11, 0.54, 44.49], [-12.36, 1.83, 42.61], [-10.11, 3.11, 41.62], [-12.36, 1.83, 39.69], [-10.11, 3.12, 38.69], [-10.11, 0.53, 36.8], [-12.36, 1.83, 34.9], [-10.11, 3.11, 33.91], [-12.36, 1.83, 31.97], [-10.11, 3.11, 31.0], [-10.2, 0.54, 29.03], [-12.19, 1.76, 27.02], [-9.9, 2.04, 24.82]], "relaxed_positions_A": [[-5.81, 7.46, 6.55], [-2.54, 2.22, 7.09], [-0.37, 5.9, 6.84], [-0.39, 1.55, 7.04], [-3.84, 4.07, 7.42], [-3.55, 0.12, 7.35], [-4.23, 1.98, 9.09], [-5.83, 4.2, 9.55], [-5.71, 7.4, 8.97], [-0.91, 5.72, 9.03], [-3.78, 0.05, 9.35], [-3.95, 3.96, 9.32], [-6.75, 1.91, 9.43], [-1.92, 3.41, 9.15], [-1.88, 0.31, 9.62], [-3.46, 5.85, 9.65], [-3.84, 3.67, 11.32], [-4.13, 0.25, 11.27], [-0.63, 5.85, 11.42], [-0.37, 1.94, 11.77], [-5.04, 5.81, 11.96], [-1.68, 0.0, 12.42], [-1.68, 3.87, 12.42], [-5.05, 1.94, 12.88], [-2.99, 5.81, 13.07], [-2.78, 1.94, 13.39], [-5.94, 4.14, 13.61], [-5.94, 7.48, 13.61], [-6.59, 1.94, 15.14], [-1.51, 4.14, 15.16], [-1.51, 7.48, 15.16], [-3.37, 5.81, 15.38], [-6.31, 0.0, 15.54], [-6.31, 3.87, 15.54], [-2.52, 1.94, 15.71], [-4.38, 3.61, 15.92], [-4.38, 0.27, 15.92], [-6.04, 5.81, 15.95], [-6.68, 3.61, 17.48], [-6.68, 0.27, 17.48], [-3.11, 5.81, 17.69], [-2.9, 1.94, 18.01], [-0.84, 5.81, 18.21], [-4.21, 0.0, 18.66], [-4.21, 3.87, 18.66], [-0.85, 1.94, 19.12], [-5.55, 5.79, 19.34], [-5.29, 1.97, 19.61], [-1.66, 4.18, 19.88], [-1.83, 7.49, 19.78], [-2.39, 1.98, 21.38], [-4.0, 4.13, 21.32], [-4.07, 7.53, 21.21], [-5.82, 5.89, 21.65], [-2.13, 0.01, 21.72], [-2.12, 3.89, 21.75], [-5.06, 1.89, 21.92], [-0.17, 3.62, 22.2], [-0.23, 0.37, 21.91], [-1.85, 5.86, 22.25], [-2.41, 3.64, 23.77], [-2.78, 0.34, 23.57], [-5.15, 5.41, 23.8], [-5.18, 2.04, 24.36], [-3.14, 5.9, 24.54], [-6.64, 3.83, 24.65], [-12.54, 7.46, 6.55], [-9.27, 2.22, 7.09], [-7.1, 5.9, 6.84], [-7.12, 1.55, 7.04], [-10.58, 4.07, 7.42], [-10.29, 0.12, 7.35], [-10.97, 1.98, 9.09], [-12.56, 4.2, 9.55], [-12.45, 7.4, 8.97], [-7.65, 5.72, 9.03], [-10.51, 0.05, 9.35], [-10.69, 3.96, 9.32], [-0.01, 1.91, 9.43], [-8.65, 3.41, 9.15], [-8.61, 0.31, 9.62], [-10.19, 5.85, 9.65], [-10.58, 3.67, 11.32], [-10.86, 0.25, 11.27], [-7.37, 5.85, 11.42], [-7.11, 1.94, 11.77], [-11.78, 5.81, 11.96], [-8.42, 0.0, 12.42], [-8.42, 3.87, 12.42], [-11.79, 1.94, 12.88], [-9.73, 5.81, 13.07], [-9.51, 1.94, 13.39], [-12.67, 4.14, 13.61], [-12.67, 7.48, 13.61], [-13.32, 1.94, 15.14], [-8.25, 4.14, 15.16], [-8.25, 7.48, 15.16], [-10.1, 5.81, 15.38], [-13.05, 0.0, 15.54], [-13.05, 3.87, 15.54], [-9.26, 1.94, 15.71], [-11.11, 3.61, 15.92], [-11.11, 0.27, 15.92], [-12.77, 5.81, 15.95], [-13.42, 3.61, 17.48], [-13.42, 0.27, 17.48], [-9.85, 5.81, 17.69], [-9.63, 1.94, 18.01], [-7.57, 5.81, 18.21], [-10.94, 0.0, 18.66], [-10.94, 3.87, 18.66], [-7.58, 1.94, 19.12], [-12.3, 5.78, 19.39], [-12.02, 2.03, 19.7], [-8.51, 4.16, 19.82], [-8.64, 7.51, 19.78], [-9.18, 2.0, 21.34], [-10.67, 4.32, 21.66], [-10.83, 7.45, 21.31], [-12.68, 5.89, 21.67], [-8.87, 7.74, 21.77], [-8.77, 3.84, 21.71], [-11.76, 1.92, 22.03], [-6.82, 3.62, 22.02], [-6.97, 0.4, 21.84], [-8.46, 5.86, 22.23], [-8.83, 3.59, 23.76], [-9.58, 0.39, 23.57], [-12.47, 5.89, 24.24], [-11.42, 3.08, 24.07], [-10.23, 5.52, 24.08], [-13.44, 3.7, 24.79], [-1.13, 5.7, 47.25], [-12.36, 6.98, 46.51], [-12.35, 4.4, 44.53], [-1.13, 5.69, 42.66], [-12.36, 6.98, 41.67], [-1.13, 5.69, 39.73], [-12.36, 6.98, 38.74], [-12.36, 4.4, 36.84], [-1.13, 5.69, 34.95], [-12.36, 6.98, 33.96], [-1.13, 5.69, 32.02], [-12.34, 6.95, 31.05], [-12.35, 4.26, 29.04], [-1.18, 5.51, 27.27], [-12.58, 6.92, 26.02], [-5.62, 5.7, 47.25], [-3.38, 6.98, 46.51], [-3.37, 4.4, 44.53], [-5.62, 5.69, 42.66], [-3.38, 6.98, 41.67], [-5.62, 5.69, 39.73], [-3.38, 6.98, 38.74], [-3.38, 4.4, 36.84], [-5.62, 5.69, 34.95], [-3.38, 6.98, 33.96], [-5.62, 5.69, 32.02], [-3.37, 6.99, 30.94], [-3.36, 4.23, 29.23], [-5.59, 5.8, 27.14], [-3.3, 7.07, 27.88], [-3.38, 1.82, 47.25], [-1.13, 3.11, 46.51], [-1.13, 0.53, 44.53], [-3.38, 1.81, 42.66], [-1.13, 3.1, 41.67], [-3.38, 1.82, 39.73], [-1.13, 3.11, 38.74], [-1.13, 0.52, 36.84], [-3.38, 1.81, 34.95], [-1.13, 3.1, 33.96], [-3.38, 1.82, 32.02], [-1.12, 3.1, 31.07], [-0.76, 0.65, 29.02], [-3.18, 1.92, 27.32], [-3.17, 2.0, 24.58], [-10.11, 5.7, 47.25], [-7.87, 6.98, 46.51], [-7.86, 4.4, 44.53], [-10.11, 5.69, 42.66], [-7.87, 6.98, 41.67], [-10.11, 5.69, 39.73], [-7.87, 6.98, 38.74], [-7.87, 4.4, 36.84], [-10.11, 5.69, 34.95], [-7.87, 6.98, 33.96], [-10.11, 5.69, 32.02], [-7.89, 6.98, 31.03], [-7.9, 4.39, 29.12], [-10.17, 5.53, 27.2], [-8.01, 7.05, 26.79], [-7.87, 1.82, 47.25], [-5.62, 3.11, 46.51], [-5.62, 0.53, 44.53], [-7.87, 1.81, 42.66], [-5.62, 3.1, 41.67], [-7.87, 1.82, 39.73], [-5.62, 3.11, 38.74], [-5.62, 0.52, 36.84], [-7.87, 1.81, 34.95], [-5.62, 3.1, 33.96], [-7.87, 1.82, 32.02], [-5.64, 3.13, 31.07], [-5.81, 0.69, 29.26], [-7.91, 1.97, 27.09], [-5.5, 0.98, 26.02], [-12.36, 1.82, 47.25], [-10.11, 3.11, 46.51], [-10.11, 0.53, 44.53], [-12.36, 1.81, 42.66], [-10.11, 3.1, 41.67], [-12.36, 1.82, 39.73], [-10.11, 3.11, 38.74], [-10.11, 0.52, 36.84], [-12.36, 1.81, 34.95], [-10.11, 3.1, 33.96], [-12.36, 1.82, 32.02], [-10.11, 3.1, 31.03], [-10.19, 0.54, 29.05], [-12.17, 1.73, 27.01], [-9.89, 2.03, 24.84]], "largest_force_eV_per_A": 0.011}, "notes_on_the_results": {"warnings": ["La₃TaO₇'s bare levels, and so the dipole, are those of its partly filled plane, and may be far from a real surface's. So may the line-up, where the crystals hardly bond.", "The joined cell has rearranged, moving an atom of O in La₃TaO₇ by 1.4 Å and an atom of Mg in CaMg₂Sb₂ by 2.9 Å, and another search could end elsewhere.", "The crystals have begun to react or mix, and the values include that. These atoms have lost at least half of their shortest bonds to their own crystal, and are bonded to the other: 1 Mg of CaMg₂Sb₂ (from Sb to O)."]}, "run_times": ["structure search with the learned potential PET-MAD and D3 (222 atoms): 1,173 s on 16 vCPUs (AMD EPYC).", "r²SCAN+rVV10 potentials and edges of a bulk crystal in our DFT code, 2 runs (5 to 22 atoms): 6 to 7 s each on 16 vCPUs (AMD EPYC, Intel Xeon).", "HSE06 band edges of a bulk crystal in our DFT code (22 atoms): 7 s on 60 vCPUs (AMD EPYC).", "HSE06 band edges of a bulk crystal in our DFT code (5 atoms): 7 s on 16 vCPUs (AMD EPYC).", "r²SCAN+rVV10 relaxation of a slab in our DFT code, 7 runs (90 to 222 atoms): 24 to 4,232 s each on 16 vCPUs (AMD EPYC).", "r²SCAN+rVV10 single point of a slab in our DFT code, 7 runs (90 to 222 atoms): 58 to 929 s each on 16 vCPUs (AMD EPYC, Intel Xeon)."]}